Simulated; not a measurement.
{"formula": "Ca13Sc6F43", "space_group": "R3", "property": "effective masses", "method": {"name": "r²SCAN without spin–orbit coupling or phonons, as the bare bands' conductivity masses, averaged over each edge's carriers at 300 K", "program": "The DFT code and BoltzTraP2 26.3.1"}, "notes": ["A carrier's mass is the harmonic mean over directions.", "The distance to the next band is the least at one k-point, among the states within 0.1 eV of the edge.", "A density-of-states mass is that of one band with both spins which would hold as many carriers.", "The moments are held in their order, which a real crystal may have lost at 300 K. Another order, even of nearly the same energy, can halve or double a heavy mass.", "Values are capped at 50 mₑ. A heavier mass is only rough, and the interpolation's noise can make it far too light.", "Coordinates of k are in the reciprocal axes of the conventional cell.", "The remaining notes are on the crystal's structure and ground state.", "r²SCAN can choose the wrong magnetic order, or give one to a crystal that really has none."], "caution": "Some of these results are doubtful; see the notes after them.", "structure": {"cell": {"a": 16.482, "c": 9.395}, "sites": [["Ca", "3a", 0, 0, 0], ["Ca", "9b", 0.0321, 0.7644, 0.3166], ["Ca", "9b", 0.0692, 0.5065, 0.6411], ["Ca", "9b", 0.0975, 0.398, 0.2973], ["Ca", "9b", 0.1741, 0.7697, 0.6402], ["Sc", "9b", 0.0167, 0.8701, 0.6461], ["Sc", "9b", 0.1411, 0.0161, 0.3036], ["F", "3a", 0, 0, 0.4273], ["F", "9b", 0.0128, 0.909, 0.2229], ["F", "9b", 0.0173, 0.88, 0.8853], ["F", "9b", 0.0308, 0.7509, 0.5694], ["F", "9b", 0.0374, 0.756, 0.0613], ["F", "9b", 0.0692, 0.5025, 0.8882], ["F", "9b", 0.0713, 0.5167, 0.3917], ["F", "9b", 0.0817, 0.1899, 0.468], ["F", "9b", 0.0879, 0.3841, 0.5505], ["F", "9b", 0.0874, 0.3899, 0.0453], ["F", "9b", 0.1033, 0.0124, 0.6943], ["F", "9b", 0.1456, 0.0179, 0.063], ["F", "9b", 0.169, 0.7655, 0.3935], ["F", "9b", 0.1895, 0.1129, 0.4712], ["F", "9b", 0.1829, 0.7778, 0.889]], "relaxed_in": "r²SCAN", "starting_structure": "a guess, made by putting other elements into another crystal's structure, and relaxing or resizing it with learned potentials"}, "values": {"electron_mass_mₑ": "over 50", "electron_masses_by_direction_mₑ": {"in the ab plane": "over 50", "along c": "over 50"}, "electron_density_of_states_mass_mₑ": 19, "effective_density_of_conduction_states_at_300_K_per_cm3": 2.2e+21, "conduction_bottom_at": "zone-boundary point k = (0, 1, 0.5)", "distance_to_the_next_conduction_band_of_its_spin_eV": 0.0, "distance_to_the_conduction_bottom_of_the_other_spin_eV": 0.25, "hole_mass_mₑ": "over 50", "hole_masses_by_direction_mₑ": {"in the ab plane": "over 50", "along c": "over 50"}, "hole_density_of_states_mass_mₑ": 10, "effective_density_of_valence_states_at_300_K_per_cm3": 8.5e+20, "valence_top_at": "zone-boundary point k = (0, 1, 0.5)", "distance_to_the_next_valence_band_of_its_spin_eV": "over 3", "distance_to_the_valence_top_of_the_other_spin_eV": "over 3"}, "ground_state": {"method": "r²SCAN", "program": "dft", "energy_above_hull_meV_per_atom": 8, "magnetic_order": "ferromagnetic", "kind_of_order_is_decided_in_this_method": false}, "notes_on_the_results": {"notes": ["Electrons, whose edge lies at the zone-boundary point k = (0, 1, 0.5): 1200 mₑ in the ab plane and 1900 along c, with a harmonic mean of 1300. Their density-of-states mass, that of one band with both spins which would hold as many carriers as all their valleys do, is 19.5 mₑ. Two bands of one spin meet at the edge, to within 5 meV. The other spin's edge lies about 0.25 eV higher.", "Holes, whose edge lies at the zone-boundary point k = (0, 1, 0.5): 180 mₑ in the ab plane and 58 along c, with a harmonic mean of 110. Their density-of-states mass, that of one band with both spins which would hold as many carriers as all their valleys do, is 10.4 mₑ. At the edge's own wavevector, the next band of its spin lies 6.04 eV lower. Among the states within 0.1 eV of the edge, that vertical distance falls to about 6.00 eV. The other spin's edge lies about 6.03 eV lower.", "The gap of these bands, 0.19 eV, is well under HSE06's, 0.46, so their edges may be other states than the real ones, or have other shapes.", "The interpolation failed our checks on a uniform k-mesh of 80 points, so these masses are from one of 224, with any finer points near the band edges.", "The remaining notes are on the crystal's structure and ground state.", "The magnetic order is undecided, since no order with opposed spins was tried.", "In r²SCAN, a gap as narrow as this crystal's is often half the real one, or less."], "on_the_method": {"known_error": "We have no test on magnets or on bands as narrow as its electrons' and holes', whose masses depend strongly on the functional, and whose real carriers often hop as small polarons."}}, "run_times": {"this_property": ["r²SCAN single point with band energies, 10 runs (62 atoms, 4×4×4 k-mesh, spin-polarised): from 36 s (bands at 1 k-point) to 21 min (bands at 320 k-points) on 16 vCPUs, summing to 72 min.", "BoltzTraP2, band interpolation and Boltzmann transport, 2 runs (62 atoms, 7 bands): 2 s (16 irreducible k-points) and 2 s (44 irreducible k-points) on 4 vCPUs (AMD EPYC).", "Together these used 19 vCPU-hours."]}}